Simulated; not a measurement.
{"series": "The 180° wall on (31-40), an IDB* with a kink every 3½ cells, whose step moves those kinks, in bulk MgS that is strained across its polar axis", "what_changes": "the biaxial strain", "about": "These values are gathered from the members' own records, and the series may have further members that aren't given here. A pair of members is compared in the methods that have both. The methods disagree on it if two put it in opposite orders, each by more than any stated margin, and it's otherwise too close to tell if one is within that margin. Signs are counted likewise. A percentage is null where the mean size is within the margin. Agreement between methods doesn't show that they're right.", "quantities": [{"quantity": "the wall's energy, in mJ/m²", "methods_and_checks": ["Plane-wave PAW DFT at 0 K in the DFT code. r²SCAN+rVV10, r²SCAN and PBEsol each have their own structures, and the LDA and HSE06 are single points on the first's, scaled to their own lattices. No directly measured wall energy was found to check these against."], "members": [{"member": "−3%", "r²SCAN+rVV10": 129.7, "r²SCAN": 118.0, "PBEsol": 114.5, "LDA": 127.4, "HSE06": 108.4}, {"member": "0%", "r²SCAN+rVV10": 101.4, "r²SCAN": 92.6, "PBEsol": 90.0, "LDA": 100.5, "HSE06": 85.5}], "agreement": {"margin": 2.0, "all methods": {"on_each_member's_sign": {"agree": 2, "disagree": 0}, "on_each_pair's_order": {"agree": 1, "disagree": 0}}, "r²SCAN against r²SCAN+rVV10": {"on_each_member's_sign": {"agree": 2, "disagree": 0}, "on_each_pair's_order": {"agree": 1, "disagree": 0}, "mean_difference": -10.2, "mean_absolute_difference_as_percent_of_the_mean_size": 8.9, "mean_absolute_difference_in_changes_between_members_as_percent_of_their_mean_size": 10.2}, "PBEsol against r²SCAN+rVV10": {"on_each_member's_sign": {"agree": 2, "disagree": 0}, "on_each_pair's_order": {"agree": 1, "disagree": 0}, "mean_difference": -13.3, "mean_absolute_difference_as_percent_of_the_mean_size": 11.5, "mean_absolute_difference_in_changes_between_members_as_percent_of_their_mean_size": 13.4}, "LDA against r²SCAN+rVV10": {"on_each_member's_sign": {"agree": 2, "disagree": 0}, "on_each_pair's_order": {"agree": 1, "disagree": 0}, "mean_difference": -1.6, "mean_absolute_difference_as_percent_of_the_mean_size": 1.4, "mean_absolute_difference_in_changes_between_members_as_percent_of_their_mean_size": 4.9}, "HSE06 against r²SCAN+rVV10": {"on_each_member's_sign": {"agree": 2, "disagree": 0}, "on_each_pair's_order": {"agree": 1, "disagree": 0}, "mean_difference": -18.6, "mean_absolute_difference_as_percent_of_the_mean_size": 16.1, "mean_absolute_difference_in_changes_between_members_as_percent_of_their_mean_size": 19.1}}}, {"quantity": "the barrier to one step of the whole wall, in mJ/m²", "methods_and_checks": ["Plane-wave PAW DFT at 0 K in the DFT code. r²SCAN+rVV10, r²SCAN and PBEsol each have their own structures, and the LDA and HSE06 are single points on the first's, scaled to their own lattices. These barriers are for a periodic cell, and none has been checked against a measurement. In AlN eight defects' effects on one changed by 100% of their mean size, on average, in a cell of twice the area."], "members": [{"member": "−3%", "r²SCAN+rVV10": 70.6, "r²SCAN": 69.6, "PBEsol": 65.1, "LDA": 69.2, "HSE06": 67.9}, {"member": "0%", "r²SCAN+rVV10": 50.2, "r²SCAN": 50.2, "PBEsol": 45.4, "LDA": 48.2, "HSE06": 49.0}], "agreement": {"margin": 2.0, "all methods": {"on_each_member's_sign": {"agree": 2, "disagree": 0}, "on_each_pair's_order": {"agree": 1, "disagree": 0}}, "r²SCAN against r²SCAN+rVV10": {"on_each_member's_sign": {"agree": 2, "disagree": 0}, "on_each_pair's_order": {"agree": 1, "disagree": 0}, "mean_difference": -0.5, "mean_absolute_difference_as_percent_of_the_mean_size": 0.8, "mean_absolute_difference_in_changes_between_members_as_percent_of_their_mean_size": 4.9}, "PBEsol against r²SCAN+rVV10": {"on_each_member's_sign": {"agree": 2, "disagree": 0}, "on_each_pair's_order": {"agree": 1, "disagree": 0}, "mean_difference": -5.15, "mean_absolute_difference_as_percent_of_the_mean_size": 8.5, "mean_absolute_difference_in_changes_between_members_as_percent_of_their_mean_size": 3.4}, "LDA against r²SCAN+rVV10": {"on_each_member's_sign": {"agree": 2, "disagree": 0}, "on_each_pair's_order": {"agree": 1, "disagree": 0}, "mean_difference": -1.7, "mean_absolute_difference_as_percent_of_the_mean_size": 2.8, "mean_absolute_difference_in_changes_between_members_as_percent_of_their_mean_size": 2.9}, "HSE06 against r²SCAN+rVV10": {"on_each_member's_sign": {"agree": 2, "disagree": 0}, "on_each_pair's_order": {"agree": 1, "disagree": 0}, "mean_difference": -1.95, "mean_absolute_difference_as_percent_of_the_mean_size": 3.2, "mean_absolute_difference_in_changes_between_members_as_percent_of_their_mean_size": 7.4}}}]}